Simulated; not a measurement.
{"material": "Fm-3m Al(110) on Ia-3 Sc₂O₃(110)", "family": "metals on semiconductors and insulators", "design": {"substrate": "Sc2O3", "film": "Al", "fit": 1}, "method": "One abrupt interface between two stoichiometric slabs in vacuum, at 0 K, with the film strained to the substrate. Indices are on the axes of each space group's standard setting. Each crystal was relaxed beforehand in r²SCAN+rVV10 in VASP. The learned potential PET-MAD ranked its faces and endings, and with D3 chose the arrangement, and but for magnetic metals and some other magnets set the film's thinning and inner displacements and each slab's far face, which DFT holds as they are. r²SCAN+rVV10 in our DFT code (PAW, 480 eV, dipole correction) relaxed up to 6 Å on each side of the interface, and the same atoms of each slab alone, for up to three pairs of endings. The values are those of the pair with the highest work of separation less the cost of its two cuts, which is the potential's less what the bare slabs gain in DFT. Band edges are those of the unstrained bulk crystals in HSE06, plus any spin–orbit shift from r²SCAN in VASP, lined up by the atoms' potentials in each slab's middle, and followed to the interface along any field there.", "check_against_measurements": {"summary": "The barriers were compared with published measurements on 249 pairs, whatever face was measured and with a pair's two barriers related by its measured gap, and were 0.45 eV off for electrons and 0.53 for holes (root mean square), with the largest misses on wide gaps. Their differences between two substrates under one metal beat predicting none, though for electrons only narrowly without the gaps of over 5 eV, but those between two metals on one substrate didn't: they were 0.44 eV off against 0.38, though 70% of those measured at 0.2 eV or more had the right sign. The works were compared with those of 62 pairs, mostly from liquid drops on ceramics or glass and then raised by 28% (the median by which the solid metals' calculated surface energies exceed their liquids' measured surface tensions), and were 0.76 J/m² too high on average, most of all on nitrides, SiC and diamond, and their differences were worse than predicting none (1.04 against 0.54 J/m²). The dipole is unchecked. Where two metals' barriers were calculated to differ by 0.65 eV or more, the measured difference was typically a third of that, so a ranking of metals is the calculation's, and may not hold in real contacts. The 25 electron barriers that were calculated at 0.6 eV or less, with 1.5 eV or more for holes, were 0.5 eV too low on average. About a fifth of the library was added after this comparison: most of its magnets, ordered alloys and semimetals, every crystal of over 24 atoms, and those with Pr, Nd or a noble gas. Eleven electron barriers with those metals, seven of them Cr's, were then 0.77 eV off, or 0.43 without Cr on BN, which was 2.2 eV too low. Three more were stopped unfinished.", "properties": {"electron barrier": {"bar": "missed, with an error in a change of substrate of 0.63 eV, against a bar of 0.40 and 1.31 for predicting no change", "least_change_taken_as_resolved": "0.65 eV"}, "hole barrier": {"bar": "missed, with an error in a change of substrate of 0.80 eV, against a bar of 0.40 and 1.71 for predicting no change", "least_change_taken_as_resolved": "0.8 eV"}}, "failed": {"a barrier's change between two metals on one substrate": "an error of 0.44 eV, against a bar of 0.40 and 0.38 for predicting no change", "work of separation": "an error in a change of 1.04 J/m², against a bar of 0.45 and 0.54 for predicting no change"}}, "known_limit": "Against measurements of liquid metals on crystals with a gap, this method's works of separation did worse than predicting no change. They are those of ideal, clean faces, and can be many times the measured ones, above all on diamond, SiC and nitrides.", "warnings": ["Only those faces of Sc₂O₃ that have small cells were tried, so it may have one of lower energy.", "Nothing tests how far the two crystals would react in time, or whether this interface could be grown. Other faces, endings or oxygen contents can give very different values."], "caution": "Some of these results are doubtful; see the notes after them.", "substrate": {"formula": "Sc2O3", "space_group": "Ia-3", "lattice_lengths_A": [9.841, 9.841, 9.841], "face": "(110)", "cells_in_the_ending": 1, "outer_planes_before_relaxing": "Sc₃O₃, ScO₃ at 0.4 Å, ScO₃ at 1.8 Å, Sc₃O₂ at 2.1 Å", "on_the_relaxed_bare_face": "each element's outermost atom lies at a depth of 0.0 Å for O and 0.1 Å for Sc", "hse06_gap_eV": 5.69, "r2scan_rvv10_gap_without_spin_orbit_coupling_eV": 4.42, "spin_orbit_coupling_included": false, "bare_ionisation_energy_eV": 6.5, "bare_electron_affinity_eV": 0.82}, "film": {"formula": "Al", "space_group": "Fm-3m", "lattice_lengths_A": [3.978, 3.978, 3.978], "face": "(110)", "cells_in_the_ending": 1, "outer_planes_before_relaxing": "Al, Al at 1.4 Å, Al at 2.8 Å", "note": "The lattice lengths are the unstrained crystal's, and the bare levels the strained film's.", "bare_work_function_eV": 4.26}, "fit": "6 cells of Al(110) on 1 of Sc₂O₃(110), with [1-14] along [1-1-1], in 68.5 Å² and 174 atoms; the film is strained by +1.0% and +1.0% in the plane and −0.5% along its normal", "values": {"electron_barrier_eV": 1.18, "hole_barrier_eV": 4.51, "work_of_separation_J_per_m2": 1.29, "shortest_distance_across_A": 1.82, "interface_dipole_eV": 2.27}, "standard_errors": {}, "definitions": {"electron_barrier_eV": "The substrate's conduction edge less the Fermi level.", "hole_barrier_eV": "The Fermi level less the substrate's valence edge.", "work_of_separation_J_per_m2": "The energy to part the interface into two relaxed slabs, with the film still strained.", "shortest_distance_across_A": "The shortest distance between an atom of the substrate and one of the film.", "interface_dipole_eV": "How far joining raises the film's levels against the substrate's, from where a common vacuum level puts them."}, "search": ["the learned potential PET-MAD, with D3's dispersion, relaxed 32 placings of 2 pairs of endings, and has a work of separation of 1.37 J/m² for this one", "Sc₂O₃ ends, before relaxing and in one cell of its face, in Sc₃O₃, ScO₃ at 0.4 Å, ScO₃ at 1.8 Å, Sc₃O₂ at 2.1 Å"], "other_endings": ["in the same DFT with Sc₂O₃ ending in ScO₃, Sc₃O₂ at 0.4 Å, O at 0.6 Å, Sc₃O₃ at 2.0 Å, which ranks 0.16 J/m² behind: electron barrier 1.02 eV, hole barrier 4.67 eV, dipole +2.28 eV and work of separation 1.13 J/m², with a bare ionisation energy of 6.65 eV for Sc₂O₃ and Al–O nearest across (its joined cell's furthest atom, of Al, moved 1.71 Å; less sure, for a rearranged joined cell)"], "bonding": "shortest distance across 1.82 Å (Al–O, the film's atom first); contacts within 1.17 times their covalent radii and 0.7 Å of both atoms' shortest: Al–O 7.3 per nm² at 1.82–1.92 Å, Al–Sc 5.8 per nm² at 2.96–3.39 Å", "structure": {"cell_A": [[8.523, 0.0, 0.0], [-2.841, 8.035, 0.0], [0.0, 0.0, 46.08]], "symbols": "O Sc O O Sc Sc O Sc O O Sc O O O Sc Sc O O O Sc O Sc O O Sc Sc O Sc O O Sc O O O Sc Sc O O O Sc O Sc O O Sc Sc O Sc O O Sc O O O Sc Sc O O O Sc O Sc O O Sc Sc O Sc O O Sc O O O Sc Sc O O O Sc O Sc O O Sc Sc O Sc O O Sc O O O Sc Sc O O O Sc O Sc O O Sc Sc O Sc O O Sc O O O Sc Sc O O O Sc Al Al Al Al Al Al Al Al Al Al Al Al Al Al Al Al Al Al Al Al Al Al Al Al Al Al Al Al Al Al Al Al Al Al Al Al Al Al Al Al Al Al Al Al Al Al Al Al Al Al Al Al Al Al", "substrate_atoms": 120, "positions_from_the_learned_potential_A": [[5.07, 3.94, 6.73], [1.15, 2.23, 6.98], [7.68, 1.97, 6.81], [2.6, 6.44, 6.94], [1.4, 8.0, 7.16], [7.05, 4.0, 7.15], [3.16, 1.71, 6.96], [4.49, 5.79, 7.32], [-1.93, 6.01, 7.31], [0.7, 4.11, 7.29], [4.39, 2.84, 8.32], [0.42, 7.02, 8.56], [0.93, 1.19, 8.64], [5.23, 0.88, 8.61], [7.3, 1.27, 8.71], [1.64, 5.3, 8.63], [4.75, 7.26, 8.87], [6.46, 3.25, 8.92], [3.64, 4.73, 8.86], [-1.66, 7.12, 8.96], [0.83, 4.02, 10.12], [4.04, 0.14, 10.26], [3.5, 2.23, 10.19], [6.35, 5.68, 10.4], [1.42, 2.01, 10.49], [4.25, 6.02, 10.48], [2.17, 6.35, 10.52], [-1.21, 3.86, 10.72], [7.85, 1.78, 10.72], [-0.8, 8.02, 10.79], [1.62, 4.88, 11.94], [4.86, 7.31, 12.03], [4.86, 0.72, 12.03], [3.78, 4.79, 12.1], [4.06, 2.73, 12.19], [-1.62, 6.74, 12.19], [6.09, 3.15, 12.28], [1.9, 2.82, 12.35], [-0.41, 5.01, 12.35], [6.9, 1.15, 12.44], [-0.67, 7.93, 13.61], [4.06, 6.17, 13.68], [1.9, 5.99, 13.68], [-0.41, 2.16, 13.86], [-1.42, 4.02, 13.93], [4.26, 0.0, 13.93], [6.09, 5.88, 14.0], [1.62, 1.87, 14.18], [3.78, 2.05, 14.18], [6.35, 0.1, 14.25], [-1.22, 6.89, 15.42], [6.09, 3.02, 15.5], [3.78, 5.22, 15.51], [-0.41, 4.89, 15.58], [1.62, 5.31, 15.67], [7.31, 1.29, 15.67], [1.9, 3.25, 15.76], [0.82, 7.31, 15.83], [0.82, 0.73, 15.83], [4.06, 3.16, 15.92], [3.66, 8.03, 17.09], [6.9, 4.16, 17.16], [-2.17, 6.26, 17.16], [3.51, 1.68, 17.33], [4.26, 6.03, 17.41], [1.42, 2.01, 17.41], [-0.67, 2.34, 17.48], [1.62, 7.89, 17.66], [2.17, 5.8, 17.66], [4.86, 4.02, 17.73], [7.31, 0.86, 18.9], [2.02, 3.29, 18.98], [-0.82, 4.74, 18.99], [0.94, 0.77, 19.06], [-1.62, 6.74, 19.15], [4.06, 2.73, 19.15], [0.41, 7.17, 19.24], [4.74, 6.84, 19.31], [5.27, 1.0, 19.31], [1.22, 5.17, 19.4], [5.01, 3.92, 20.57], [1.22, 2.15, 20.64], [7.58, 1.97, 20.64], [2.43, 6.17, 20.81], [4.26, 0.0, 20.89], [-1.42, 4.02, 20.89], [3.25, 1.86, 20.96], [4.46, 5.88, 21.14], [-1.9, 6.07, 21.14], [0.67, 4.12, 21.21], [4.46, 2.88, 22.34], [0.4, 7.04, 22.48], [0.93, 1.18, 22.5], [5.26, 0.87, 22.55], [7.29, 1.29, 22.57], [1.64, 5.3, 22.56], [4.75, 7.27, 22.73], [6.51, 3.28, 22.81], [3.66, 4.74, 22.78], [-1.65, 7.16, 22.83], [0.86, 3.95, 24.01], [4.04, 0.11, 24.05], [3.49, 2.19, 24.12], [6.34, 5.7, 24.3], [1.41, 1.97, 24.36], [4.26, 5.98, 24.36], [2.19, 6.39, 24.39], [-1.2, 3.88, 24.62], [7.84, 1.74, 24.62], [-0.81, 8.02, 24.74], [1.66, 4.87, 25.71], [4.88, 7.19, 26.15], [4.82, 0.68, 25.99], [3.72, 4.66, 25.76], [4.01, 2.77, 26.02], [-1.5, 6.67, 26.03], [6.11, 3.1, 26.23], [1.89, 2.79, 26.32], [-0.34, 5.09, 26.09], [6.84, 1.05, 26.18], [5.0, 6.87, 39.35], [3.59, 4.86, 38.06], [1.22, 5.54, 36.6], [3.58, 4.87, 35.24], [5.01, 6.88, 33.81], [3.59, 4.87, 32.38], [5.06, 6.92, 30.95], [3.62, 4.8, 29.44], [4.73, 6.76, 27.94], [1.22, 5.53, 39.35], [-0.2, 3.53, 38.06], [5.95, 4.2, 36.6], [-0.2, 3.53, 35.24], [1.22, 5.54, 33.81], [-0.2, 3.53, 32.49], [1.3, 5.57, 31.1], [-0.22, 3.66, 29.83], [1.09, 5.61, 28.5], [5.95, 4.19, 39.35], [4.53, 2.19, 38.06], [2.16, 2.86, 36.6], [4.53, 2.19, 35.24], [5.95, 4.2, 33.81], [4.49, 2.16, 32.4], [5.83, 4.14, 31.01], [4.26, 2.08, 29.3], [6.26, 3.42, 28.05], [2.16, 2.86, 39.35], [0.74, 0.85, 38.06], [6.9, 1.52, 36.6], [0.74, 0.85, 35.24], [2.17, 2.86, 33.81], [0.75, 0.84, 32.37], [2.18, 2.81, 31.0], [1.84, 0.31, 28.73], [1.75, 2.96, 28.14], [6.9, 1.52, 39.35], [2.64, 7.54, 38.06], [3.11, 0.18, 36.6], [2.64, 7.54, 35.24], [6.9, 1.52, 33.81], [2.66, 7.55, 32.43], [6.84, 1.58, 31.12], [2.75, 7.6, 29.64], [7.92, 1.28, 28.8], [3.11, 0.18, 39.35], [-1.15, 6.2, 38.06], [5.0, 6.88, 36.6], [-1.15, 6.21, 35.24], [3.11, 0.18, 33.81], [-1.16, 6.17, 32.36], [3.11, 0.12, 31.03], [-1.62, 5.83, 29.19], [1.28, 8.0, 27.5]], "relaxed_positions_A": [[5.07, 3.94, 6.73], [1.15, 2.23, 6.98], [7.68, 1.97, 6.81], [2.6, 6.44, 6.94], [1.4, 8.0, 7.16], [7.05, 4.0, 7.15], [3.16, 1.71, 6.96], [4.49, 5.79, 7.32], [-1.93, 6.01, 7.31], [0.7, 4.11, 7.29], [4.39, 2.84, 8.32], [0.42, 7.02, 8.56], [0.93, 1.19, 8.64], [5.23, 0.88, 8.61], [7.3, 1.27, 8.71], [1.64, 5.3, 8.63], [4.75, 7.26, 8.87], [6.46, 3.25, 8.92], [3.64, 4.73, 8.86], [-1.66, 7.12, 8.96], [0.83, 4.02, 10.12], [4.04, 0.14, 10.26], [3.5, 2.23, 10.19], [6.35, 5.68, 10.4], [1.42, 2.01, 10.49], [4.25, 6.02, 10.48], [2.17, 6.35, 10.52], [-1.21, 3.86, 10.72], [7.85, 1.78, 10.72], [-0.8, 8.02, 10.79], [1.62, 4.88, 11.94], [4.86, 7.31, 12.03], [4.86, 0.72, 12.03], [3.78, 4.79, 12.1], [4.06, 2.73, 12.19], [-1.62, 6.74, 12.19], [6.09, 3.15, 12.28], [1.9, 2.82, 12.35], [-0.41, 5.01, 12.35], [6.9, 1.15, 12.44], [-0.67, 7.93, 13.61], [4.06, 6.17, 13.68], [1.9, 5.99, 13.68], [-0.41, 2.16, 13.86], [-1.42, 4.02, 13.93], [4.26, 0.0, 13.93], [6.09, 5.88, 14.0], [1.62, 1.87, 14.18], [3.78, 2.05, 14.18], [6.35, 0.1, 14.25], [-1.22, 6.89, 15.42], [6.09, 3.02, 15.5], [3.78, 5.22, 15.51], [-0.41, 4.89, 15.58], [1.62, 5.31, 15.67], [7.31, 1.29, 15.67], [1.9, 3.25, 15.76], [0.82, 7.31, 15.83], [0.82, 0.73, 15.83], [4.06, 3.16, 15.92], [3.66, 8.03, 17.09], [6.9, 4.16, 17.16], [-2.17, 6.26, 17.16], [3.51, 1.68, 17.33], [4.26, 6.03, 17.41], [1.42, 2.01, 17.41], [-0.67, 2.34, 17.48], [1.62, 7.89, 17.66], [2.17, 5.8, 17.66], [4.86, 4.02, 17.73], [7.31, 0.86, 18.9], [2.02, 3.29, 18.98], [-0.82, 4.74, 18.99], [0.94, 0.77, 19.06], [-1.62, 6.74, 19.15], [4.06, 2.73, 19.15], [0.41, 7.17, 19.24], [4.74, 6.84, 19.31], [5.27, 1.0, 19.31], [1.22, 5.17, 19.4], [5.01, 3.92, 20.57], [1.22, 2.15, 20.64], [7.58, 1.97, 20.64], [2.43, 6.17, 20.81], [4.26, 0.0, 20.89], [-1.42, 4.02, 20.89], [3.25, 1.86, 20.96], [4.46, 5.88, 21.14], [-1.9, 6.07, 21.14], [0.67, 4.12, 21.21], [4.48, 2.88, 22.38], [0.42, 7.04, 22.45], [0.93, 1.2, 22.48], [5.3, 0.87, 22.5], [7.31, 1.31, 22.64], [1.66, 5.3, 22.6], [4.78, 7.27, 22.72], [6.53, 3.29, 22.83], [3.68, 4.74, 22.74], [-1.61, 7.17, 22.86], [0.86, 4.0, 24.02], [4.1, 0.11, 24.05], [3.52, 2.16, 24.08], [6.43, 5.71, 24.31], [1.44, 1.99, 24.35], [4.33, 6.02, 24.38], [2.25, 6.38, 24.34], [-1.16, 3.91, 24.7], [7.88, 1.8, 24.7], [-0.79, 8.04, 24.69], [1.82, 4.85, 25.72], [4.96, 7.25, 26.06], [5.12, 0.73, 25.84], [3.83, 4.55, 25.61], [4.06, 2.63, 26.06], [-1.51, 6.77, 26.08], [6.14, 3.19, 26.37], [1.91, 2.75, 26.25], [-0.26, 5.1, 26.24], [7.04, 1.22, 26.46], [4.45, 6.89, 39.13], [3.04, 4.88, 37.84], [0.67, 5.55, 36.37], [3.03, 4.88, 35.01], [4.46, 6.89, 33.59], [3.04, 4.88, 32.2], [4.46, 6.84, 30.8], [2.96, 4.89, 29.26], [4.49, 6.68, 27.83], [0.67, 5.55, 39.13], [-0.75, 3.54, 37.84], [5.4, 4.21, 36.37], [-0.75, 3.54, 35.01], [0.67, 5.55, 33.59], [-0.74, 3.55, 32.22], [0.66, 5.55, 30.83], [-0.69, 3.43, 29.5], [0.37, 5.4, 28.01], [5.4, 4.21, 39.13], [3.98, 2.2, 37.84], [1.61, 2.87, 36.37], [3.98, 2.2, 35.01], [5.4, 4.21, 33.59], [4.0, 2.21, 32.21], [5.39, 4.21, 30.8], [4.03, 2.29, 29.3], [5.71, 4.12, 27.96], [1.61, 2.87, 39.13], [0.2, 0.86, 37.84], [6.35, 1.53, 36.37], [0.19, 0.86, 35.01], [1.62, 2.87, 33.59], [0.19, 0.87, 32.18], [1.68, 2.85, 30.82], [2.58, 0.2, 28.32], [1.57, 2.75, 28.03], [6.35, 1.53, 39.13], [2.09, 7.56, 37.84], [2.56, 0.19, 36.37], [2.09, 7.56, 35.01], [6.35, 1.53, 33.59], [2.08, 7.55, 32.29], [6.35, 1.53, 30.82], [2.09, 7.61, 29.66], [8.56, 0.78, 29.22], [2.56, 0.19, 39.13], [-1.7, 6.22, 37.84], [4.46, 6.89, 36.37], [-1.7, 6.22, 35.01], [2.56, 0.19, 33.59], [-1.7, 6.2, 32.2], [2.55, 0.2, 30.91], [-1.74, 6.21, 29.41], [1.94, 7.48, 27.12]], "largest_force_eV_per_A": 0.037}, "notes_on_the_results": {"warnings": ["The joined cell has rearranged, moving an atom of Al in Al by 2.7 Å, and another search could end elsewhere."]}, "run_times": ["structure search with the learned potential PET-MAD and D3 (174 atoms): 294 s on 16 vCPUs (AMD EPYC).", "r²SCAN+rVV10 potentials and edges of a bulk crystal in our DFT code (40 atoms): 10 s on 16 vCPUs (Intel Xeon).", "HSE06 band edges of a bulk crystal in our DFT code (40 atoms): 41 s on 60 vCPUs (AMD EPYC).", "r²SCAN+rVV10 relaxation of a slab in our DFT code, 5 runs (54 to 174 atoms): 59 to 1,147 s each on 16 vCPUs (AMD EPYC, Intel Xeon).", "r²SCAN+rVV10 single point of a slab in our DFT code, 5 runs (54 to 174 atoms): 41 to 268 s each on 16 vCPUs (AMD EPYC, Intel Xeon)."]}